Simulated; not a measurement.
{"material": "P4/nmm NdSF(001) on I4/mcm AgAuF₄(100)", "family": "junctions of semiconductors and insulators", "design": {"substrate": "AgAuF4", "film": "NdSF", "fit": 1}, "method": "One abrupt interface between two stoichiometric slabs in vacuum, at 0 K, with the film strained to the substrate. Indices are on the axes of each space group's standard setting. Each crystal was relaxed beforehand in r²SCAN+rVV10 in VASP. The learned potential PET-MAD ranked its faces and endings, and with D3 chose the arrangement, and but for magnetic metals and some other magnets set the film's thinning and inner displacements and each slab's far face, which DFT holds as they are. r²SCAN+rVV10 in our DFT code (PAW, 480 eV, dipole correction) relaxed up to 6 Å on each side of the interface, and the same atoms of each slab alone, for up to three pairs of endings. The values are those of the pair with the highest work of separation less the cost of its two cuts, which is the potential's less what the bare slabs gain in DFT. Band edges are those of the unstrained bulk crystals in HSE06, plus any spin–orbit shift from r²SCAN in VASP, lined up by the atoms' potentials in each slab's middle, and followed to the interface along any field there.", "check_against_measurements": {"summary": "The valence offsets were compared with published measurements on 103 pairs, whatever face was measured, and the conduction offsets on 40, many of them derived from measured gaps. They were 0.91 and 0.93 eV off (root mean square). Half of the valence offsets were within 0.38 eV, but 19 missed by over 1 eV, and the worst by 3.9 eV. Sorted afterwards, those with a face that is said to be made neutral by a partly filled plane, or with a warning of a field, did no better than predicting no change, and those with a gap of over 6 eV were about 1.2 eV off. The work and the dipole are unchecked. About a fifth of the library was added after this comparison: most of its magnets, ordered alloys and semimetals, every crystal of over 24 atoms, and those with Pr, Nd or a noble gas.", "properties": {"valence offset": {"bar": "missed, with a mean error in a change of 0.92 eV, against a bar of 0.35 and 1.76 for predicting no change", "least_change_taken_as_resolved": "0.95 eV"}, "conduction offset": {"bar": "missed, with a mean error in a change of 0.70 eV, against a bar of 0.35 and 1.42 for predicting no change", "least_change_taken_as_resolved": "0.95 eV"}}}, "known_limit": "Our DFT code often warns that a k-mesh, which is shifted off Γ, lacks the crystal's symmetry. For 107 bulk crystals with that warning, the HSE06 gaps were within 0.1 eV of VASP's. Its effect on the slabs is untested.", "warnings": ["The 4f electrons of Nd are held in the core, as for a trivalent atom, by pslibrary's PAW files with an added f projector that was set by agreement with VASP.", "In real NdSF, 4f levels can lie inside this gap, which may then be narrower, and neither code has them.", "Nothing tests how far the two crystals would react in time, or whether this interface could be grown. Other faces, endings or oxygen contents can give very different values."], "caution": "Some of these results are doubtful; see the notes after them.", "substrate": {"formula": "AgAuF4", "space_group": "I4/mcm", "lattice_lengths_A": [5.623, 5.623, 10.803], "face": "(100)", "cells_in_the_ending": 1, "outer_planes_before_relaxing": "F₄, Ag₂Au₂ at 1.0 Å, F₄ at 2.0 Å, F₄ at 2.8 Å", "on_the_relaxed_bare_face": "each element's outermost atom lies at a depth of 0.0 Å for F, 0.9 Å for Au and 1.0 Å for Ag", "hse06_gap_eV": 2.3, "r2scan_rvv10_gap_without_spin_orbit_coupling_eV": 1.03, "spin_orbit_coupling_included": true, "bare_ionisation_energy_eV": 7.97, "bare_electron_affinity_eV": 5.67}, "film": {"formula": "NdSF", "space_group": "P4/nmm", "lattice_lengths_A": [3.932, 3.932, 6.899], "face": "(001)", "cells_in_the_ending": 1, "outer_planes_before_relaxing": "S, Nd at 0.9 Å, F₂ at 2.4 Å", "on_the_relaxed_bare_face": "each element's outermost atom lies at a depth of 0.0 Å for S, 1.0 Å for Nd and 2.5 Å for F", "note": "The lattice lengths are the unstrained crystal's, and the bare levels the strained film's.", "hse06_gap_eV": 2.05, "r2scan_rvv10_gap_without_spin_orbit_coupling_eV": 1.61, "spin_orbit_coupling_included": true, "bare_ionisation_energy_eV": 6.95, "bare_electron_affinity_eV": 4.89}, "fit": "4 cells of NdSF(001) on 1 of AgAuF₄(100), with [110] along [010], in 60.7 Å² and 168 atoms; the film is strained by +1.1% and −2.9% in the plane and +1.1% along its normal", "values": {"valence_offset_eV": 0.16, "conduction_offset_eV": -0.08, "work_of_separation_J_per_m2": 1.58, "shortest_distance_across_A": 2.18, "interface_dipole_eV": -0.86, "alignment": "between types I and II, as the two conduction edges are nearly level"}, "standard_errors": {}, "definitions": {"valence_offset_eV": "The film's valence edge less the substrate's.", "conduction_offset_eV": "The film's conduction edge less the substrate's.", "work_of_separation_J_per_m2": "The energy to part the interface into two relaxed slabs, with the film still strained.", "shortest_distance_across_A": "The shortest distance between an atom of the substrate and one of the film.", "interface_dipole_eV": "How far joining raises the film's levels against the substrate's, from where a common vacuum level puts them."}, "search": ["the learned potential PET-MAD, with D3's dispersion, relaxed 32 placings, and has a work of separation of 0.86 J/m² for this one", "AgAuF₄ ends, before relaxing and in one cell of its face, in F₄, Ag₂Au₂ at 1.0 Å, F₄ at 2.0 Å, F₄ at 2.8 Å", "NdSF ends, before relaxing and in one cell of its face, in S, Nd at 0.9 Å, F₂ at 2.4 Å", "the potential has no spin, and was given La in place of Nd"], "other_endings": [], "bonding": "shortest distance across 2.18 Å (Nd–F, the film's atom first); contacts within 1.17 times their covalent radii and 0.7 Å of both atoms' shortest: Nd–F 6.6 per nm² at 2.18–2.33 Å, S–Au 3.3 per nm² at 2.29 Å, S–Ag 3.3 per nm² at 2.48 Å", "structure": {"cell_A": [[5.623, 0.0, 0.0], [0.0, 10.803, 0.0], [0.0, 0.0, 56.0]], "symbols": "F F F F Ag Ag Au Au F F F F F F F F Ag Ag Au Au F F F F F F F F Ag Ag Au Au F F F F F F F F Ag Ag Au Au F F F F F F F F Ag Ag Au Au F F F F F F F F Ag Ag Au Au F F F F F F F F Ag Ag Au Au F F F F F F F F Ag Ag Au Au F F F F S Nd F F Nd S S Nd F F Nd S S Nd F F Nd S S Nd F F Nd S S Nd F F Nd S S Nd F F Nd S S Nd F F Nd S S Nd F F Nd S S Nd F F Nd S S Nd F F Nd S S Nd F F Nd S S Nd F F Nd S", "substrate_atoms": 96, "positions_from_the_learned_potential_A": [[1.2, 6.76, 6.62], [4.45, 9.42, 6.62], [1.19, 4.03, 6.62], [4.43, 1.35, 6.62], [2.81, 2.69, 7.6], [2.81, 8.1, 7.6], [0.16, 5.4, 7.52], [5.47, 10.8, 7.51], [4.7, 4.04, 8.42], [0.91, 1.36, 8.42], [4.72, 6.76, 8.42], [0.93, 9.44, 8.43], [3.75, 1.38, 9.48], [1.87, 4.01, 9.48], [3.76, 9.42, 9.48], [1.87, 6.78, 9.48], [0.0, 8.1, 10.39], [5.62, 2.7, 10.39], [2.78, 10.8, 10.44], [2.85, 5.4, 10.44], [1.8, 9.42, 11.41], [3.82, 6.78, 11.41], [1.8, 1.38, 11.41], [3.82, 4.02, 11.41], [0.98, 6.78, 12.31], [4.64, 9.42, 12.31], [0.98, 4.02, 12.31], [4.64, 1.38, 12.31], [2.81, 2.7, 13.3], [2.81, 8.1, 13.3], [5.62, 5.4, 13.3], [5.62, 0.0, 13.3], [4.64, 4.02, 14.28], [0.98, 1.38, 14.28], [4.64, 6.78, 14.28], [0.98, 9.42, 14.28], [3.79, 1.38, 15.12], [1.83, 4.02, 15.12], [3.79, 9.42, 15.12], [1.83, 6.78, 15.12], [5.62, 8.1, 16.11], [5.62, 2.7, 16.11], [2.81, 0.0, 16.11], [2.81, 5.4, 16.11], [1.83, 9.42, 17.09], [3.79, 6.78, 17.09], [1.83, 1.38, 17.09], [3.79, 4.02, 17.09], [0.98, 6.78, 17.94], [4.64, 9.42, 17.94], [0.98, 4.02, 17.94], [4.64, 1.38, 17.94], [2.81, 2.7, 18.92], [2.81, 8.1, 18.92], [5.62, 5.4, 18.92], [5.62, 0.0, 18.92], [4.64, 4.02, 19.9], [0.98, 1.38, 19.9], [4.64, 6.78, 19.9], [0.98, 9.42, 19.9], [3.79, 1.38, 20.75], [1.83, 4.02, 20.75], [3.79, 9.42, 20.75], [1.83, 6.78, 20.75], [5.62, 8.1, 21.73], [5.62, 2.7, 21.73], [2.81, 0.0, 21.73], [2.81, 5.4, 21.73], [1.83, 9.42, 22.71], [3.79, 6.78, 22.71], [1.83, 1.38, 22.71], [3.79, 4.02, 22.71], [1.11, 6.79, 23.62], [4.73, 9.43, 23.6], [0.91, 4.03, 23.59], [4.49, 1.39, 23.62], [2.73, 2.78, 24.62], [2.9, 8.18, 24.62], [0.06, 5.48, 24.59], [5.57, 0.1, 24.59], [4.59, 4.15, 25.56], [0.67, 1.61, 25.59], [4.94, 6.98, 25.6], [1.06, 9.58, 25.55], [3.1, 1.44, 26.45], [1.59, 4.36, 26.54], [4.11, 9.73, 26.57], [2.5, 6.9, 26.51], [0.13, 8.17, 27.47], [5.61, 2.79, 27.48], [2.63, 10.62, 27.47], [3.05, 5.27, 27.47], [2.52, 8.9, 28.54], [4.82, 5.96, 28.32], [0.88, 0.54, 28.32], [3.23, 3.52, 28.5], [2.86, 3.4, 49.38], [2.86, 0.7, 48.4], [1.46, 2.05, 46.73], [4.27, 2.04, 46.73], [2.86, 3.4, 45.08], [2.86, 0.7, 44.16], [2.86, 3.4, 42.11], [2.86, 0.7, 41.23], [1.45, 2.05, 39.65], [4.27, 2.05, 39.65], [2.86, 3.4, 38.06], [2.86, 0.7, 37.18], [2.86, 3.4, 35.13], [2.88, 0.7, 34.15], [1.48, 2.04, 32.57], [4.35, 2.07, 32.6], [2.9, 3.4, 30.91], [3.05, 0.73, 30.18], [2.86, 8.81, 49.38], [2.86, 6.1, 48.4], [1.46, 7.45, 46.73], [4.27, 7.45, 46.73], [2.86, 8.8, 45.08], [2.86, 6.1, 44.16], [2.86, 8.8, 42.11], [2.86, 6.1, 41.23], [1.45, 7.45, 39.65], [4.27, 7.45, 39.65], [2.86, 8.8, 38.06], [2.86, 6.1, 37.18], [2.86, 8.8, 35.13], [2.84, 6.1, 34.15], [1.38, 7.47, 32.6], [4.25, 7.44, 32.57], [2.82, 8.81, 30.93], [2.67, 6.13, 30.19], [0.05, 6.11, 49.38], [0.05, 3.4, 48.4], [4.27, 4.75, 46.73], [1.46, 4.75, 46.73], [0.05, 6.1, 45.08], [0.05, 3.4, 44.16], [0.05, 6.1, 42.11], [0.05, 3.4, 41.23], [4.27, 4.75, 39.65], [1.45, 4.75, 39.65], [0.05, 6.1, 38.06], [0.05, 3.4, 37.18], [0.05, 6.1, 35.13], [0.06, 3.4, 34.19], [4.28, 4.74, 32.55], [1.41, 4.72, 32.59], [5.56, 6.09, 30.78], [0.17, 3.37, 29.92], [0.05, 0.7, 49.38], [0.05, 8.8, 48.4], [4.27, 10.15, 46.73], [1.46, 10.15, 46.73], [0.05, 0.7, 45.08], [0.05, 8.8, 44.16], [0.05, 0.7, 42.11], [0.05, 8.8, 41.23], [4.27, 10.15, 39.65], [1.45, 10.15, 39.65], [0.05, 0.7, 38.06], [0.05, 8.8, 37.18], [0.05, 0.7, 35.13], [0.04, 8.8, 34.19], [4.31, 10.13, 32.59], [1.44, 10.15, 32.56], [0.16, 0.69, 30.79], [5.56, 8.77, 29.92]], "relaxed_positions_A": [[1.2, 6.76, 6.62], [4.45, 9.42, 6.62], [1.19, 4.03, 6.62], [4.43, 1.35, 6.62], [2.81, 2.69, 7.6], [2.81, 8.1, 7.6], [0.16, 5.4, 7.52], [5.47, 10.8, 7.51], [4.7, 4.04, 8.42], [0.91, 1.36, 8.42], [4.72, 6.76, 8.42], [0.93, 9.44, 8.43], [3.75, 1.38, 9.48], [1.87, 4.01, 9.48], [3.76, 9.42, 9.48], [1.87, 6.78, 9.48], [0.0, 8.1, 10.39], [5.62, 2.7, 10.39], [2.78, 10.8, 10.44], [2.85, 5.4, 10.44], [1.8, 9.42, 11.41], [3.82, 6.78, 11.41], [1.8, 1.38, 11.41], [3.82, 4.02, 11.41], [0.98, 6.78, 12.31], [4.64, 9.42, 12.31], [0.98, 4.02, 12.31], [4.64, 1.38, 12.31], [2.81, 2.7, 13.3], [2.81, 8.1, 13.3], [5.62, 5.4, 13.3], [5.62, 0.0, 13.3], [4.64, 4.02, 14.28], [0.98, 1.38, 14.28], [4.64, 6.78, 14.28], [0.98, 9.42, 14.28], [3.79, 1.38, 15.12], [1.83, 4.02, 15.12], [3.79, 9.42, 15.12], [1.83, 6.78, 15.12], [5.62, 8.1, 16.11], [5.62, 2.7, 16.11], [2.81, 0.0, 16.11], [2.81, 5.4, 16.11], [1.83, 9.42, 17.09], [3.79, 6.78, 17.09], [1.83, 1.38, 17.09], [3.79, 4.02, 17.09], [0.98, 6.78, 17.94], [4.64, 9.42, 17.94], [0.98, 4.02, 17.94], [4.64, 1.38, 17.94], [2.81, 2.7, 18.92], [2.81, 8.1, 18.92], [5.62, 5.4, 18.92], [5.62, 0.0, 18.92], [4.64, 4.02, 19.9], [0.98, 1.38, 19.9], [4.64, 6.78, 19.9], [0.98, 9.42, 19.9], [3.79, 1.38, 20.75], [1.83, 4.02, 20.75], [3.79, 9.42, 20.75], [1.83, 6.78, 20.75], [5.62, 8.1, 21.73], [5.62, 2.7, 21.73], [2.81, 0.0, 21.73], [2.81, 5.4, 21.73], [1.83, 9.42, 22.71], [3.79, 6.78, 22.71], [1.83, 1.38, 22.71], [3.79, 4.02, 22.71], [0.97, 6.83, 23.63], [4.73, 9.49, 23.54], [0.9, 4.08, 23.54], [4.66, 1.43, 23.63], [2.83, 2.67, 24.58], [2.8, 8.07, 24.58], [0.0, 5.45, 24.61], [5.63, 0.05, 24.6], [4.72, 4.04, 25.61], [0.93, 1.43, 25.63], [4.71, 6.84, 25.64], [0.93, 9.45, 25.6], [3.6, 1.54, 26.72], [2.05, 4.32, 25.97], [3.6, 9.72, 25.96], [2.06, 6.95, 26.73], [-0.04, 8.28, 27.42], [5.71, 2.88, 27.42], [3.17, 10.69, 27.64], [2.5, 5.29, 27.64], [2.76, 8.91, 28.44], [5.54, 5.98, 28.46], [0.15, 0.58, 28.46], [2.93, 3.52, 28.43], [2.85, 3.35, 49.0], [2.85, 0.64, 48.02], [1.45, 1.99, 46.35], [4.26, 1.99, 46.35], [2.85, 3.34, 44.7], [2.85, 0.64, 43.78], [2.85, 3.34, 41.73], [2.85, 0.64, 40.85], [1.44, 1.99, 39.26], [4.25, 1.99, 39.26], [2.85, 3.34, 37.68], [2.85, 0.64, 36.8], [2.85, 3.34, 34.75], [2.86, 0.64, 33.9], [1.5, 1.96, 32.28], [4.23, 1.98, 32.28], [2.86, 3.37, 30.75], [2.89, 0.68, 29.77], [2.85, 8.75, 49.0], [2.85, 6.05, 48.02], [1.45, 7.4, 46.35], [4.26, 7.39, 46.35], [2.85, 8.74, 44.7], [2.85, 6.04, 43.78], [2.85, 8.74, 41.73], [2.85, 6.04, 40.85], [1.44, 7.39, 39.26], [4.25, 7.39, 39.26], [2.85, 8.74, 37.68], [2.85, 6.04, 36.8], [2.85, 8.74, 34.75], [2.84, 6.04, 33.9], [1.47, 7.38, 32.29], [4.2, 7.36, 32.28], [2.84, 8.77, 30.76], [2.81, 6.09, 29.77], [0.04, 6.05, 49.0], [0.04, 3.35, 48.02], [4.26, 4.69, 46.35], [1.45, 4.69, 46.35], [0.04, 6.04, 44.7], [0.04, 3.34, 43.78], [0.04, 6.04, 41.73], [0.04, 3.34, 40.85], [4.26, 4.69, 39.26], [1.44, 4.69, 39.26], [0.04, 6.04, 37.68], [0.04, 3.34, 36.8], [0.04, 6.04, 34.75], [0.04, 3.34, 33.85], [4.23, 4.71, 32.29], [1.47, 4.71, 32.3], [5.64, 6.04, 30.64], [0.07, 3.34, 29.86], [0.04, 0.65, 49.0], [0.04, 8.75, 48.02], [4.26, 10.1, 46.35], [1.45, 10.09, 46.35], [0.04, 0.64, 44.7], [0.04, 8.74, 43.78], [0.04, 0.64, 41.73], [0.04, 8.74, 40.85], [4.26, 10.09, 39.26], [1.44, 10.09, 39.26], [0.04, 0.64, 37.68], [0.04, 8.74, 36.8], [0.04, 0.64, 34.75], [0.03, 8.74, 33.85], [4.23, 10.11, 32.3], [1.47, 10.11, 32.29], [0.06, 0.64, 30.64], [5.62, 8.74, 29.86]], "largest_force_eV_per_A": 0.073}, "notes_on_the_results": {"warnings": ["The joined cell has rearranged, moving an atom of F in AgAuF₄ by 1.9 Å, and another search could end elsewhere.", "The crystals have begun to react or mix, and the values include that. These atoms have lost at least half of their shortest bonds to their own crystal, and are bonded to the other: 2 F of AgAuF₄ (from Au to Nd)."]}, "run_times": ["structure search with the learned potential PET-MAD and D3 (168 atoms): 613 s on 16 vCPUs (AMD EPYC).", "r²SCAN+rVV10 potentials and edges of a bulk crystal in our DFT code, 2 runs (6 to 12 atoms): 4 to 5 s each on 16 vCPUs (AMD EPYC).", "HSE06 band edges of a bulk crystal in our DFT code (12 atoms): 8 s on 16 vCPUs (AMD EPYC).", "HSE06 band edges of a bulk crystal in our DFT code (6 atoms): 16 s on 16 vCPUs (AMD EPYC).", "r²SCAN+rVV10 relaxation of a slab in our DFT code, 3 runs (72 to 168 atoms): 78 to 1,374 s each on 16 vCPUs (Intel Xeon).", "r²SCAN+rVV10 single point of a slab in our DFT code, 3 runs (72 to 168 atoms): 31 to 486 s each on 16 vCPUs (AMD EPYC, Intel Xeon)."]}